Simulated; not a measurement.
{"series": "Local modes of P on a site of Si paired with another defect, in orthorhombic Si₂N₂O", "what_changes": "the partner, with the pair's charge", "about": "These values are gathered from the members' own records, and the series may have further members that aren't given here. A pair of members is compared in the methods that have both. The methods disagree on it if two put it in opposite orders, each by more than any stated margin, and it's otherwise too close to tell if one is within that margin. Signs are counted likewise. A percentage is null where the mean size is within the margin. Agreement between methods doesn't show that they're right.", "quantities": [{"quantity": "the harmonic wavenumber of the highest local vibrational mode of the defect's light atoms and their neighbours, in cm⁻¹", "methods_and_checks": ["Plane-wave PAW DFT in VASP, by finite displacements, in cells of 64 to 224 sites. Each method relaxes the defect itself, on one fixed lattice. A mode counts as local only outside the host's phonon bands, so a defect with none may still vibrate faster than one whose mode lies in a gap between them. Another method's value is for the mode that is highest in r²SCAN, though it may not be that method's own highest. It's r²SCAN's value times their ratio, which may be from a smaller cell or fewer k-points. A small v is a vacancy. For modes of heavier atoms, r²SCAN passed a check against 45 measured lines in semiconductors, with none in an oxide. It found no mode for one. Its harmonic values of the rest were 2.0% off on average and 9% at worst, and its changes between defects in one host were 8% off, with the right sign in 269 of the 270 that were over 3%. HSE06 was about 2% off, and PBEsol and RPBE 3 to 4% too low."], "members": [{"member": "B_Si–P_Si(0)", "note": "In r²SCAN it lies 3% above the host's phonon bands, but so near them that the longest longitudinal optical waves, which the cell lacks, may reach it. The light atom with the largest share is P (34%), which is nearest to O at 1.48 Å and N at 1.68 Å.", "r²SCAN": 1240.0, "HSE06": 1261.0, "PBEsol": 1203.0, "RPBE": 1195.0}, {"member": "Al_Si–P_Si(0)", "note": "In r²SCAN no such mode was found."}, {"member": "P_Si–P_Si(-2)", "note": "In r²SCAN it lies 10% above the host's phonon bands. The light atom with the largest share is P (17%), which is nearest to N at 1.53 Å and O at 1.59 Å.", "r²SCAN": 1329.0, "HSE06": 1341.0, "PBEsol": 1291.0, "RPBE": 1276.0}, {"member": "P_Si–P_Si(0)", "note": "In r²SCAN it lies 8% above the host's phonon bands. The light atom with the largest share is P (18%), which is nearest to N at 1.53 Å and O at 1.58 Å.", "r²SCAN": 1311.0, "HSE06": 1320.0, "PBEsol": 1279.0, "RPBE": 1271.0}], "agreement": {"margin": 10.0, "all methods": {"on_each_member's_sign": {"agree": 3, "disagree": 0}, "on_each_pair's_order": {"agree": 2, "disagree": 0, "too_close_to_tell": 1}}, "HSE06 against r²SCAN": {"on_each_member's_sign": {"agree": 3, "disagree": 0}, "on_each_pair's_order": {"agree": 3, "disagree": 0}, "mean_difference": 14.0, "mean_absolute_difference_as_percent_of_the_mean_size": 1.1, "mean_absolute_difference_in_changes_between_members_as_percent_of_their_mean_size": 13.5}, "PBEsol against r²SCAN": {"on_each_member's_sign": {"agree": 3, "disagree": 0}, "on_each_pair's_order": {"agree": 3, "disagree": 0}, "mean_difference": -35.7, "mean_absolute_difference_as_percent_of_the_mean_size": 2.8, "mean_absolute_difference_in_changes_between_members_as_percent_of_their_mean_size": 6.7}, "RPBE against r²SCAN": {"on_each_member's_sign": {"agree": 3, "disagree": 0}, "on_each_pair's_order": {"agree": 2, "disagree": 0, "too_close_to_tell": 1}, "mean_difference": -46.0, "mean_absolute_difference_as_percent_of_the_mean_size": 3.6, "mean_absolute_difference_in_changes_between_members_as_percent_of_their_mean_size": 14.6}}}]}